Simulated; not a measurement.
{"formula": "Fr5PdO2Se", "space_group": "P4/mmm", "property": "plasma frequency and Fermi velocity", "method": {"name": "r²SCAN+rVV10", "program": "The DFT code and BoltzTraP2 26.3.1", "known_error": "In our tests on 28 metals, its plasma frequencies missed the measured ones by 13% in the median and were mostly too high, most of all in the magnets Fe and FeSn, at 1.7 and 2.6 times the measured."}, "notes": ["BoltzTraP2 interpolated the bands from 168 irreducible k-points. The sums over the Fermi surface are at 300 K, without spin–orbit coupling. The plasma frequency is Drude's, unscreened. All electrons are taken to have one mean free path λ, which isn't calculated. Correlations that make electrons heavier are left out.", "These are the figures of the magnetic order that is given, and can change much with that order.", "The remaining notes are on the crystal's structure and ground state.", "Nearly all the compounds of Fr from which the hull is built are copies of like elements' compounds, so a missing competing phase is likelier than usual.", "r²SCAN+rVV10 can give a metal moments that are too large, or that the real one lacks, and can choose the wrong order."], "caution": "Some of these results are doubtful; see the notes after them.", "values": {"plasma_frequency_eV": 0.84, "rms_fermi_velocity_1e5_m_per_s": 1.66, "resistivity_times_mean_free_path_1e-16_ohm_m2": 118, "lowest_plasma_frequency_eV": 0.17, "highest_plasma_frequency_eV": 1.02, "resistivity_times_mean_free_path_along_best_axis_1e-16_ohm_m2": 79.7, "resistivity_times_mean_free_path_along_worst_axis_1e-16_ohm_m2": null, "spin_polarisation_of_current_percent": -100}, "structure": {"cell": {"a": 5.923, "c": 9.821}, "sites": [["Fr", "1a", 0, 0, 0], ["Fr", "4i", 0, 0.5, 0.2657], ["Pd", "1b", 0, 0, 0.5], ["O", "2g", 0, 0, 0.3032], ["Se", "1c", 0.5, 0.5, 0]], "relaxed_in": "r²SCAN+rVV10", "starting_structure": "a guess, made by putting other elements into another crystal's structure, with its cell estimated from like compounds, by learned potentials and a fit to DFT's volumes"}, "ground_state": {"method": "r²SCAN+rVV10", "program": "dft", "energy_above_hull_meV_per_atom": 49, "magnetic_order": "ferromagnetic", "kind_of_order_is_decided_in_this_method": false}, "notes_on_the_results": {"notes": ["The plasma frequency is 1.02 eV in the ab plane and 0.17 along c, with a root mean square of 0.84.", "The resistivity times λ is 79.7 × 10⁻¹⁶ Ω m² in the ab plane and 2600 along c, with a harmonic mean of 118. A product of over 999 isn't given as a value, since it is only rough, and the k-mesh's noise can make it far too low.", "The mean plasma frequency is 0.00 eV for the majority spin and 0.84 eV for the minority spin, which add in squares. In these sums the two spins have 0.00 and 0.37 states per eV and atom. With one relaxation time, the current's spin polarisation is 100%, in favour of the minority spin.", "A plasma frequency under 0.2 eV may be mostly the k-mesh's noise.", "The remaining notes are on the crystal's structure and ground state.", "The magnetic order is undecided, since the lowest states are too close to rank with confidence."]}, "run_times": {"this_property": ["r²SCAN+rVV10 single point with band energies, 5 runs (9 atoms, 288 k-points, spin-polarised): from 76 s (bands at 32 k-points) to 2.5 min (bands at 320 k-points) on 16 vCPUs (Intel Xeon), summing to 9.4 min.", "BoltzTraP2, band interpolation and Boltzmann transport, 3 runs (9 atoms, 2 bands): from 2 s (168 irreducible k-points) to 4 s (75 irreducible k-points) on 4 vCPUs (AMD EPYC), summing to 9 s.", "Together these used 2.5 vCPU-hours."]}}